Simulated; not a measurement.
{"material": "Pm-3m BaSnO₃(100) on R-3m Al₄C₃(0001)", "family": "junctions of semiconductors and insulators", "design": {"substrate": "Al4C3", "film": "BaSnO3", "fit": 1}, "method": "One abrupt interface between two stoichiometric slabs in vacuum, at 0 K, with the film strained to the substrate. Indices are on the axes of each space group's standard setting. Each crystal was relaxed beforehand in r²SCAN+rVV10 in VASP. The learned potential PET-MAD ranked its faces and endings, and with D3 chose the arrangement, and but for magnetic metals and some other magnets set the film's thinning and inner displacements and each slab's far face, which DFT holds as they are. r²SCAN+rVV10 in our DFT code (PAW, 480 eV, dipole correction) relaxed up to 6 Å on each side of the interface, and the same atoms of each slab alone, for up to three pairs of endings. The values are those of the pair with the highest work of separation less the cost of its two cuts, which is the potential's less what the bare slabs gain in DFT. Band edges are those of the unstrained bulk crystals in HSE06, plus any spin–orbit shift from r²SCAN in VASP, lined up by the atoms' potentials in each slab's middle, and followed to the interface along any field there.", "check_against_measurements": {"summary": "The valence offsets were compared with published measurements on 103 pairs, whatever face was measured, and the conduction offsets on 40, many of them derived from measured gaps. They were 0.91 and 0.93 eV off (root mean square). Half of the valence offsets were within 0.38 eV, but 19 missed by over 1 eV, and the worst by 3.9 eV. Sorted afterwards, those with a face that is said to be made neutral by a partly filled plane, or with a warning of a field, did no better than predicting no change, and those with a gap of over 6 eV were about 1.2 eV off. The work and the dipole are unchecked. About a fifth of the library was added after this comparison: most of its magnets, ordered alloys and semimetals, every crystal of over 24 atoms, and those with Pr, Nd or a noble gas.", "properties": {"valence offset": {"bar": "missed, with a mean error in a change of 0.92 eV, against a bar of 0.35 and 1.76 for predicting no change", "least_change_taken_as_resolved": "0.95 eV"}, "conduction offset": {"bar": "missed, with a mean error in a change of 0.70 eV, against a bar of 0.35 and 1.42 for predicting no change", "least_change_taken_as_resolved": "0.95 eV"}}}, "known_limit": "Our DFT code often warns that a k-mesh, which is shifted off Γ, lacks the crystal's symmetry. For 107 bulk crystals with that warning, the HSE06 gaps were within 0.1 eV of VASP's. Its effect on the slabs is untested.", "warnings": ["Nothing tests how far the two crystals would react in time, or whether this interface could be grown. Other faces, endings or oxygen contents can give very different values."], "caution": "Some of these results are doubtful; see the notes after them.", "substrate": {"formula": "Al4C3", "space_group": "R-3m", "lattice_lengths_A": [3.33, 3.33, 24.898], "face": "(0001)", "cells_in_the_ending": 1, "outer_planes_before_relaxing": "Al, C at 0.3 Å, Al at 2.2 Å", "on_the_relaxed_bare_face": "each element's outermost atom lies at a depth of 0.0 Å for Al and 0.2 Å for C", "hse06_gap_eV": 2.14, "r2scan_rvv10_gap_without_spin_orbit_coupling_eV": 1.67, "spin_orbit_coupling_included": false, "bare_ionisation_energy_eV": 4.65, "bare_electron_affinity_eV": 2.51}, "film": {"formula": "BaSnO3", "space_group": "Pm-3m", "lattice_lengths_A": [4.123, 4.123, 4.123], "face": "(100)", "cells_in_the_ending": 1, "outer_planes_before_relaxing": "SnO₂, BaO at 2.1 Å", "on_the_relaxed_bare_face": "each element's outermost atom lies at a depth of 0.0 Å for O, 0.0 Å for Sn and 2.1 Å for Ba", "note": "The lattice lengths are the unstrained crystal's, and the bare levels the strained film's.", "hse06_gap_eV": 2.58, "r2scan_rvv10_gap_without_spin_orbit_coupling_eV": 1.63, "spin_orbit_coupling_included": true, "bare_ionisation_energy_eV": 6.79, "bare_electron_affinity_eV": 4.2}, "fit": "3 cells of BaSnO₃(100) on 5 of Al₄C₃(0001), with [011] along [10-10], in 48.0 Å² and 180 atoms; the film is strained by −1.1% and −4.8% in the plane and +2.2% along its normal", "values": {"valence_offset_eV": -2.7, "conduction_offset_eV": -2.26, "work_of_separation_J_per_m2": 1.68, "shortest_distance_across_A": 1.97, "interface_dipole_eV": -0.56, "alignment": "a broken gap (type III), with the lower conduction edge in BaSnO₃ and the higher valence edge in Al₄C₃"}, "standard_errors": {"valence_offset_eV": 0.2, "conduction_offset_eV": 0.2, "interface_dipole_eV": 0.2}, "definitions": {"valence_offset_eV": "The film's valence edge less the substrate's.", "conduction_offset_eV": "The film's conduction edge less the substrate's.", "work_of_separation_J_per_m2": "The energy to part the interface into two relaxed slabs, with the film still strained.", "shortest_distance_across_A": "The shortest distance between an atom of the substrate and one of the film.", "interface_dipole_eV": "How far joining raises the film's levels against the substrate's, from where a common vacuum level puts them.", "standard_errors": "Rough allowances for tied endings, a field in a slab, charge in r²SCAN's bands or a semimetal's gap on the k-mesh. They aren't statistical, and leave out the method's own error."}, "search": ["the learned potential PET-MAD, with D3's dispersion, relaxed 32 placings of 2 pairs of endings, and has a work of separation of 1.89 J/m² for this one", "Al₄C₃ ends, before relaxing and in one cell of its face, in Al, C at 0.3 Å, Al at 2.2 Å", "BaSnO₃ ends, before relaxing and in one cell of its face, in SnO₂, BaO at 2.1 Å"], "other_endings": ["in the same DFT with BaSnO₃ ending in BaO, SnO₂ at 2.1 Å, which ranks 0.87 J/m² behind: valence offset −2.31 eV, conduction offset −1.87 eV, dipole −2.19 eV and work of separation 0.81 J/m², with a bare ionisation energy of 4.77 eV for BaSnO₃ and O–Al nearest across (its joined cell's furthest atom, of Al, moved 0.55 Å; less sure, for a field in a slab and charge in r²SCAN's own bands)"], "bonding": "shortest distance across 1.97 Å (O–Al, the film's atom first); contacts within 1.17 times their covalent radii and 0.7 Å of both atoms' shortest: O–Al 10.4 per nm² at 1.97–2.07 Å, Sn–C 6.2 per nm² at 2.37–2.51 Å, Sn–Al 4.2 per nm² at 2.69–2.74 Å", "structure": {"cell_A": [[0.0, 5.768, 0.0], [-8.326, -2.884, 0.0], [0.0, 0.0, 57.6]], "symbols": "Al C Al C Al C Al Al C Al C Al C Al Al C Al C Al C Al Al C Al C Al C Al Al C Al C Al C Al Al C Al C Al C Al Al C Al C Al C Al Al C Al C Al C Al Al C Al C Al C Al Al C Al C Al C Al Al C Al C Al C Al Al C Al C Al C Al Al C Al C Al C Al Al C Al C Al C Al Al C Al C Al C Al Ba O Sn O O Ba O Sn O O Ba O Sn O O Ba O Sn O O Ba O Sn O O Ba O Sn O O Ba O Sn O O Ba O Sn O O Ba O Sn O O Ba O Sn O O Ba O Sn O O Ba O Sn O O Ba O Sn O O Ba O Sn O O Ba O Sn O O", "substrate_atoms": 105, "positions_from_the_learned_potential_A": [[-6.66, 1.92, 6.74], [-6.66, -0.01, 6.98], [-6.66, -0.0, 8.92], [-6.66, 1.92, 9.93], [-4.99, 0.96, 10.91], [-5.0, 0.96, 12.82], [-6.66, 1.92, 13.16], [-5.0, 0.96, 14.97], [-6.66, 1.92, 15.31], [-6.66, 1.92, 17.22], [-5.0, 0.96, 18.21], [-5.0, 2.88, 19.21], [-5.0, 2.88, 21.12], [-5.0, 0.96, 21.46], [-3.33, 0.0, 23.27], [-5.0, 0.96, 23.61], [-5.02, 0.94, 25.53], [-6.66, -0.01, 26.61], [-6.62, 1.87, 27.62], [-6.62, 1.84, 29.6], [-0.02, 5.65, 29.84], [-3.33, 1.92, 6.74], [-3.33, -0.01, 6.98], [-3.33, -0.0, 8.92], [-3.33, 1.92, 9.93], [-1.66, 0.96, 10.91], [-1.67, 0.96, 12.82], [-3.33, 1.92, 13.16], [-1.67, 0.96, 14.97], [-3.33, 1.92, 15.31], [-3.33, 1.92, 17.22], [-1.67, 0.96, 18.21], [-1.67, 2.88, 19.21], [-1.67, 2.88, 21.12], [-1.67, 0.96, 21.46], [-0.0, 0.0, 23.27], [-1.67, 0.96, 23.61], [-1.64, 0.99, 25.5], [-3.35, 0.01, 26.44], [-3.34, 1.97, 27.38], [-3.37, 2.07, 29.21], [-4.95, 2.91, 29.85], [-5.0, -0.97, 6.74], [-5.0, 2.88, 6.98], [-4.99, 2.88, 8.92], [-5.0, -0.96, 9.93], [-3.33, 3.84, 10.91], [-3.33, 3.85, 12.82], [-5.0, -0.96, 13.16], [-3.33, 3.85, 14.97], [-5.0, -0.96, 15.31], [-5.0, -0.96, 17.22], [-3.33, 3.85, 18.21], [-3.33, -0.0, 19.21], [-3.33, -0.0, 21.12], [-3.33, 3.85, 21.46], [-1.67, 2.88, 23.27], [-3.33, 3.85, 23.61], [-3.37, 3.88, 25.51], [-5.02, 2.9, 26.51], [-4.92, -0.94, 27.62], [-4.9, -0.89, 29.62], [-6.77, -0.16, 29.95], [-0.0, 1.92, 6.74], [-0.0, 5.76, 6.98], [-8.32, 2.88, 8.92], [-0.0, 1.92, 9.93], [-6.66, -1.93, 10.91], [-6.66, -1.92, 12.82], [-0.0, 1.92, 13.16], [-6.66, -1.92, 14.97], [-8.33, -0.96, 15.31], [-8.33, -0.96, 17.22], [-6.66, -1.92, 18.21], [-6.66, -0.0, 19.21], [-6.66, -0.0, 21.12], [-6.66, -1.92, 21.46], [-5.0, 2.88, 23.27], [-6.66, -1.92, 23.61], [-6.66, -1.93, 25.57], [-8.3, 2.89, 26.5], [-0.1, 1.88, 27.58], [-0.17, 1.87, 29.53], [-1.85, 3.11, 29.72], [-1.67, 4.8, 6.74], [-1.67, 2.88, 6.98], [-1.66, 2.88, 8.92], [-1.67, 4.8, 9.93], [-8.32, 0.96, 10.91], [-0.0, 3.85, 12.82], [-1.67, 4.81, 13.16], [-0.0, 3.85, 14.97], [-1.67, 4.81, 15.31], [-1.67, 4.81, 17.22], [-0.0, 3.85, 18.21], [-0.0, -0.0, 19.21], [-0.0, 5.77, 21.12], [-0.0, 3.85, 21.46], [-6.66, 0.0, 23.27], [-8.33, 0.96, 23.61], [-8.29, 0.94, 25.54], [-1.65, 2.89, 26.42], [-1.65, 4.83, 27.37], [-1.65, 4.91, 29.2], [-3.12, 0.28, 29.71], [-6.46, -1.18, 50.78], [-6.46, 1.7, 50.86], [-6.46, 1.7, 48.78], [-5.08, 0.26, 48.76], [-7.85, 0.26, 48.77], [-6.47, -1.18, 46.65], [-6.47, 1.7, 46.67], [-6.47, 1.7, 44.57], [-5.08, 0.26, 44.57], [-7.85, 0.26, 44.57], [-6.47, -1.18, 42.46], [-6.47, 1.7, 42.46], [-6.47, 1.7, 40.35], [-5.08, 0.26, 40.35], [-7.85, 0.26, 40.35], [-6.47, -1.18, 38.25], [-6.47, 1.7, 38.25], [-6.47, 1.71, 36.17], [-5.07, 0.26, 36.05], [-7.85, 0.25, 36.07], [-6.46, -1.18, 34.13], [-6.57, 1.87, 34.04], [-6.46, 1.66, 32.01], [-5.07, 0.29, 32.47], [-7.48, -0.08, 31.82], [-3.69, 1.7, 50.78], [-3.69, -1.19, 50.86], [-3.69, -1.18, 48.78], [-2.3, 3.14, 48.76], [-5.08, 3.14, 48.77], [-3.69, 1.7, 46.65], [-3.69, -1.18, 46.67], [-3.69, -1.18, 44.57], [-2.3, 3.14, 44.57], [-5.08, 3.14, 44.57], [-3.69, 1.7, 42.46], [-3.69, -1.18, 42.46], [-3.69, -1.18, 40.35], [-2.3, 3.14, 40.35], [-5.08, 3.14, 40.35], [-3.69, 1.7, 38.25], [-3.69, -1.18, 38.25], [-3.68, -1.19, 36.16], [-2.28, 3.15, 36.14], [-5.07, 3.14, 36.13], [-3.67, 1.71, 34.07], [-3.59, 4.44, 33.99], [-3.78, -1.13, 31.95], [-2.1, 3.33, 31.65], [-4.99, 3.02, 31.79], [-0.91, 4.59, 50.78], [-0.91, 1.7, 50.86], [-0.91, 1.7, 48.78], [-7.85, -2.63, 48.76], [-2.3, 0.26, 48.77], [-0.92, 4.58, 46.65], [-0.92, 1.7, 46.67], [-0.91, 1.7, 44.57], [-7.85, -2.62, 44.57], [-2.3, 0.26, 44.57], [-0.91, 4.59, 42.46], [-0.91, 1.7, 42.46], [-0.91, 1.7, 40.35], [-7.85, -2.62, 40.35], [-2.3, 0.26, 40.35], [-0.91, 4.59, 38.25], [-0.91, 1.7, 38.25], [-0.92, 1.7, 36.18], [-7.88, -2.63, 36.16], [-2.3, 0.26, 36.06], [-0.93, 4.57, 34.08], [-0.92, 1.69, 33.92], [-0.88, 1.69, 31.86], [-8.15, 2.81, 31.77], [-2.56, 0.48, 31.61]], "relaxed_positions_A": [[-6.66, 1.92, 6.74], [-6.66, -0.01, 6.98], [-6.66, -0.0, 8.92], [-6.66, 1.92, 9.93], [-4.99, 0.96, 10.91], [-5.0, 0.96, 12.82], [-6.66, 1.92, 13.16], [-5.0, 0.96, 14.97], [-6.66, 1.92, 15.31], [-6.66, 1.92, 17.22], [-5.0, 0.96, 18.21], [-5.0, 2.88, 19.21], [-5.0, 2.88, 21.12], [-5.0, 0.96, 21.46], [-3.33, 0.0, 23.27], [-5.0, 0.96, 23.61], [-5.01, 0.93, 25.53], [-6.66, -0.02, 26.64], [-6.62, 1.87, 27.62], [-6.62, 1.84, 29.61], [-0.01, 5.66, 29.84], [-3.33, 1.92, 6.74], [-3.33, -0.01, 6.98], [-3.33, -0.0, 8.92], [-3.33, 1.92, 9.93], [-1.66, 0.96, 10.91], [-1.67, 0.96, 12.82], [-3.33, 1.92, 13.16], [-1.67, 0.96, 14.97], [-3.33, 1.92, 15.31], [-3.33, 1.92, 17.22], [-1.67, 0.96, 18.21], [-1.67, 2.88, 19.21], [-1.67, 2.88, 21.12], [-1.67, 0.96, 21.46], [0.0, 0.0, 23.27], [-1.67, 0.96, 23.61], [-1.64, 1.0, 25.5], [-3.35, -0.0, 26.46], [-3.34, 1.97, 27.39], [-3.36, 2.06, 29.24], [-4.94, 2.89, 29.84], [-5.0, -0.97, 6.74], [-5.0, 2.88, 6.98], [-4.99, 2.88, 8.92], [-5.0, -0.96, 9.93], [-3.33, 3.84, 10.91], [-3.33, 3.85, 12.82], [-5.0, -0.96, 13.16], [-3.33, 3.85, 14.97], [-5.0, -0.96, 15.31], [-5.0, -0.96, 17.22], [-3.33, 3.85, 18.21], [-3.33, 0.0, 19.21], [-3.33, 0.0, 21.12], [-3.33, 3.85, 21.46], [-1.67, 2.88, 23.27], [-3.33, 3.85, 23.61], [-3.37, 3.88, 25.5], [-5.02, 2.9, 26.53], [-4.91, -0.95, 27.63], [-4.89, -0.89, 29.65], [-6.76, -0.16, 29.95], [-0.0, 1.92, 6.74], [-0.0, 5.76, 6.98], [-8.32, 2.88, 8.92], [0.0, 1.92, 9.93], [-6.66, -1.93, 10.91], [-6.66, -1.92, 12.82], [0.0, 1.92, 13.16], [-6.66, -1.92, 14.97], [-8.33, -0.96, 15.31], [-8.33, -0.96, 17.22], [-6.66, -1.92, 18.21], [-6.66, 0.0, 19.21], [-6.66, 0.0, 21.12], [-6.66, -1.92, 21.46], [-5.0, 2.88, 23.27], [-6.66, -1.92, 23.61], [-6.65, -1.94, 25.56], [-8.29, 2.89, 26.52], [-0.09, 1.88, 27.58], [-0.17, 1.88, 29.54], [-1.85, 3.12, 29.71], [-1.67, 4.8, 6.74], [-1.67, 2.88, 6.98], [-1.66, 2.88, 8.92], [-1.67, 4.8, 9.93], [-8.32, 0.96, 10.91], [0.0, 3.85, 12.82], [-1.67, 4.81, 13.16], [0.0, 3.85, 14.97], [-1.67, 4.81, 15.31], [-1.67, 4.81, 17.22], [0.0, 3.85, 18.21], [0.0, 0.0, 19.21], [0.0, 5.77, 21.12], [0.0, 3.85, 21.46], [-6.66, 0.0, 23.27], [-8.33, 0.96, 23.61], [-8.29, 0.94, 25.53], [-1.65, 2.88, 26.45], [-1.65, 4.83, 27.38], [-1.64, 4.91, 29.22], [-3.1, 0.27, 29.71], [-6.47, -1.18, 50.74], [-6.47, 1.7, 50.82], [-6.47, 1.7, 48.75], [-5.09, 0.26, 48.73], [-7.86, 0.26, 48.73], [-6.48, -1.18, 46.61], [-6.48, 1.7, 46.63], [-6.47, 1.7, 44.53], [-5.09, 0.26, 44.53], [-7.86, 0.26, 44.53], [-6.47, -1.18, 42.43], [-6.47, 1.7, 42.43], [-6.47, 1.7, 40.32], [-5.09, 0.26, 40.32], [-7.86, 0.26, 40.32], [-6.47, -1.18, 38.21], [-6.47, 1.7, 38.21], [-6.48, 1.71, 36.11], [-5.09, 0.26, 36.05], [-7.85, 0.25, 36.07], [-6.47, -1.19, 34.09], [-6.58, 1.87, 34.04], [-6.47, 1.67, 31.97], [-5.09, 0.28, 32.48], [-7.51, -0.07, 31.88], [-3.7, 1.7, 50.74], [-3.7, -1.18, 50.82], [-3.7, -1.18, 48.75], [-2.31, 3.14, 48.73], [-5.09, 3.14, 48.73], [-3.7, 1.7, 46.61], [-3.7, -1.18, 46.63], [-3.7, -1.18, 44.53], [-2.31, 3.14, 44.53], [-5.09, 3.14, 44.53], [-3.7, 1.7, 42.43], [-3.7, -1.18, 42.43], [-3.7, -1.18, 40.32], [-2.31, 3.14, 40.32], [-5.09, 3.14, 40.32], [-3.7, 1.7, 38.21], [-3.7, -1.18, 38.21], [-3.69, -1.19, 36.1], [-2.29, 3.15, 36.16], [-5.08, 3.14, 36.15], [-3.67, 1.72, 34.0], [-3.61, 4.45, 34.0], [-3.8, -1.13, 31.9], [-2.12, 3.34, 31.69], [-5.0, 3.02, 31.82], [-0.92, 4.59, 50.74], [-0.92, 1.7, 50.82], [-0.92, 1.7, 48.75], [-7.86, -2.63, 48.73], [-2.31, 0.26, 48.73], [-0.92, 4.59, 46.61], [-0.92, 1.7, 46.63], [-0.92, 1.7, 44.53], [-7.86, -2.62, 44.53], [-2.31, 0.26, 44.53], [-0.92, 4.59, 42.43], [-0.92, 1.7, 42.43], [-0.92, 1.7, 40.32], [-7.86, -2.62, 40.32], [-2.31, 0.26, 40.32], [-0.92, 4.59, 38.21], [-0.92, 1.7, 38.21], [-0.93, 1.7, 36.11], [-7.89, -2.63, 36.18], [-2.32, 0.26, 36.07], [-0.95, 4.57, 33.99], [-0.93, 1.69, 33.94], [-0.88, 1.69, 31.83], [-8.14, 2.83, 31.79], [-2.55, 0.47, 31.66]], "largest_force_eV_per_A": 0.024}, "notes_on_the_results": {"warnings": ["Alone, the slab of BaSnO₃ carries a field, by which its bare levels were moved 0.13 eV.", "In r²SCAN's narrower gaps the two crystals' bands overlap, so charge that passes between them may make the offsets too small."]}, "run_times": ["structure search with the learned potential PET-MAD and D3 (180 atoms): 371 s on 16 vCPUs (AMD EPYC).", "r²SCAN+rVV10 potentials and edges of a bulk crystal in our DFT code, 2 runs (5 to 7 atoms): 5 to 8 s each on 16 vCPUs (AMD EPYC).", "HSE06 band edges of a bulk crystal in our DFT code, 2 runs (5 to 7 atoms): 6 to 17 s each on 16 vCPUs (AMD EPYC).", "r²SCAN+rVV10 relaxation of a slab in our DFT code, 5 runs (75 to 180 atoms): 62 to 573 s each on 16 vCPUs (Intel Xeon).", "r²SCAN+rVV10 single point of a slab in our DFT code, 5 runs (75 to 180 atoms): 36 to 285 s each on 16 vCPUs (AMD EPYC, Intel Xeon)."]}